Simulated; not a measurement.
{"film": "amorphous In–Ga–Zn oxide (In:Ga:Zn = 10:1:1)", "defect": "an added H₂ molecule", "series": "H₂ molecules in amorphous In–Ga–Zn oxide (In:Ga:Zn = 10:1:1), from site to site", "method": "Plane-wave PAW DFT in our DFT code, at the one k-point (¼, ¼, ¼) and at the film's own fixed lattice. r²SCAN found the structures, with the middle of a smooth cutoff at 330 eV in the searches and then at 540 eV. HSE06, DD-PBE0 and HISS are single points at those structures, at 510 eV. DD-PBE0 has 1/ε∞ = 0.25 of exact exchange, by the film's calculated ε∞, and HISS is a double range-separated hybrid. An even number of electrons was relaxed without spin, and then tested for a lower magnetic state in r²SCAN, but in the hybrids only at saddles with a narrow gap. \"HSE06, relaxed\" is no single point, but has each structure converged again in HSE06. At each charge DFT relaxed starting structures about the site, and for a full shell that stayed there a learned potential proposed more. The lowest form at the site was taken, which needn't be the lowest in the cell. Where hops were searched, it then settled, step by step, into any lower minimum that it reaches with its electrons kept, either over less than 0.2 eV or, if that minimum is no hop away, by a way no higher than its lowest hop. Values are for the settled form unless they say otherwise. Only intact H₂ was searched, and a split pair may lie lower. Its turning is treated as a harmonic vibration, which is crude in a wide void. A hop moves an O or H by over 1.5 Å to another site, or changes what an H is bonded to. It keeps any trapped electrons at every minimum and saddle on its way, and in r²SCAN has a barrier back of at least 0.15 eV. Its barrier is r²SCAN's highest saddle over the start, with no zero-point energy or correction for images. Where it has several, those within 0.1 eV of that one were tested too, and some lower ones, as where its prefactor is large. Its rate adds the waiting time over any of them that lengthens the wait by a quarter or more in some method. An untested one may still be the slowest. A rate is along that one way, and counts no time in any minimum but the start. A hop's end may fall further. A single hop may be undone, so these aren't the activation energies of diffusion. Climbing-image nudged elastic bands (NEBs) ran towards the likeliest neighbouring minima. A saddle was sought at each hump, and any that converged was relaxed down both sides, until saddles, or NEBs with no hump, joined the two ends, or a few rounds had run. The lowest hops found are given, with each sort of end in turn. Rates are from harmonic transition-state theory with quantum modes and no thermal expansion, times Skodje and Truhlar's tunnelling factor for a parabolic barrier. A prefactor is one saddle's rate divided by exp(−barrier/kT), so it includes the zero-point energy, which the barrier leaves out. Every method's rate has r²SCAN's prefactor, in which any other mode within 15 cm⁻¹ of zero counts as 15. The modes are the whole cell's, at the lower cutoff. Structures and charges are r²SCAN's. In, Ga and Zn count as bonded to O within 2.65, 2.35 and 2.5 Å, and to H within 2.45, 2.2 and 2.25. A bond to O is broken or made if it passes that by 0.15 Å on both sides. Coordinates are in Å from the O, the vacant site, the H or the middle of two H.", "film's_making": "The film is modelled by 7 cubic, periodic and stoichiometric cells of 177 atoms, with no surface and no hydrogen of their own. A learned potential cooled each from a melt, at 30 K/ps from 1,900 to 700 K, at no pressure. Most compositions were cooled more slowly, but those like this one then tend to crystallise. 1 more of this film's cells was dropped for beginning to crystallise. r²SCAN relaxed the cells to zero pressure, though a cube keeps a shear stress of about 1 GPa, and aged them: it put a vacancy (neutral, and +2) or a proton at each O, or a hydride beside each metal atom, relaxed, undid that and relaxed again, and kept any form that was over 0.04 eV lower with no O–O or metal–metal bond. A wider search can still find lower ones. A sputtered or ALD film isn't made so, and its structure may differ.", "known_errors": "At 34 sites r²SCAN's search was repeated with twice the effort and another seed. Of their 50 lowest barriers, 37 stayed within 0.05 eV. The rest moved by a median of 24%, and three several-fold, mostly as the defect began in another form. At the full cutoff and with opposite finite differences, 12 hops' r²SCAN prefactors moved by 0.08 of a decade (root mean square; 20%), but the harmonic approximation itself wasn't tested. Converged again in cells eight times as large, in r²SCAN at the lower cutoff, 61 barriers moved by 0.10 eV (root mean square; 12% of their mean), and most where the defect rearranges the film widely. Nine more had saddles whose filled level lay over r²SCAN's conduction edge or within 0.3 eV of it, and at least four of those ionised. Even with their electrons kept at the defect, the nine fell by 25% on average (17% in HSE06 at those structures), and two by over 75%. At the same structures, 31 r²SCAN barriers differed in VASP by 0.05 eV (root mean square; 6%). Against the RPA at the same structures, 36 barriers of defects with H were on average 12% lower in r²SCAN, and 7 to 8% in HSE06 and DD-PBE0, while HISS's scattered by 12%. For 24 of bare vacancies, the root mean square difference was 5% in HSE06 and DD-PBE0, 10% in r²SCAN and 14% in HISS.", "lab_check": "We found no measured barrier or rate that is known to be this defect's, so these values are unchecked. Models of films' anneals and transistors' drift that were built on like calculations have missed their tests against measurements.", "cell": {"atoms": "In60 Ga6 Zn6 O105", "side_Å": 13.43, "film's_density_g/cm³": 6.57}, "site": "cell 7, site 142, an O that was chosen beside its cell's widest void", "charges": [{"charge": "0", "start": {"hydrogen_is": "H₂", "hydrogen": [{"nearest_O_Å": 2.425, "other_H_Å": 0.749, "Bader_charge_e": 0.0}, {"nearest_O_Å": 2.425, "other_H_Å": 0.749, "Bader_charge_e": -0.01}]}, "search": "33 relaxations at neighbouring places, 31 NEBs and 30 saddles", "hops": [{"hop": "from H₂ to one H on metal and a hydroxyl", "saddles_on_the_way": 1, "H_moves_Å": [1.3, 0.86], "film's_change": {"furthest_move": "Zn by 0.59 Å", "move_over_0.5_Å": "1 Zn"}, "saddle": {"its_unstable_mode_moves_most": "H", "hydrogen": [{"nearest_O_Å": 1.297, "next_O_Å": 2.58, "between_those_O_Å": 2.96, "nearest_O's_metals": "Ga at 1.92 Å (4 O), In at 2.16 Å (5 O), In at 2.39 Å (6 O)", "other_H_Å": 0.956, "Bader_charge_e": 0.39}, {"nearest_O_Å": 2.254, "its_metals": "Zn at 1.74 Å (4 O)", "other_H_Å": 0.956, "Bader_charge_e": -0.39}], "atoms_within_3.5_Å_of_the_moving_H_xyz": "H 0.00 0.00 0.00; H 0.38 -0.54 0.69; O -0.53 0.75 -0.92; Zn 1.89 -1.04 -0.03; Ga -0.23 2.45 -0.07; O 1.07 1.99 1.24; In -2.25 -0.46 -1.41; In 0.77 -0.14 -2.71; O 1.23 -2.08 -1.56; O 2.43 0.54 -1.58; O -2.36 -1.87 0.05; O -2.17 0.72 1.97; In 0.28 1.33 3.16; O -1.10 -1.18 -3.05; In 2.72 2.17 -0.19; O 1.71 -2.82 1.16", "imaginary_wavenumber_cm⁻¹": 675}, "end": {"hydrogen_is": "one H on metal and a hydroxyl", "hydrogen": [{"nearest_O_Å": 1.005, "next_O_Å": 2.59, "between_those_O_Å": 2.93, "nearest_O's_metals": "Ga at 1.98 Å (4 O), In at 2.23 Å (5 O), In at 2.54 Å (6 O)", "other_H_Å": 1.474, "Bader_charge_e": 0.56}, {"nearest_O_Å": 2.478, "its_metals": "Zn at 1.64 Å (3 O)", "other_H_Å": 1.474, "Bader_charge_e": -0.46}]}, "end_over_the_start_eV": {"r²SCAN": 0.17, "HSE06": 0.13, "DD-PBE0": 0.13, "HISS": 0.18}, "barrier_eV": {"r²SCAN": 0.36, "HSE06": 0.39, "DD-PBE0": 0.39, "HISS": 0.49}, "barrier's_range_across_methods": {"eV": 0.13, "percent_of_their_mean": 33}, "zero-point_change_eV": -0.03, "rates": {"100 °C": {"prefactor_THz": 9.7, "log10_of_the_rate_per_second": {"r²SCAN": 8.1, "HSE06": 7.7, "DD-PBE0": 7.7, "HISS": 6.3}, "range_in_decades": 1.8, "H's_rate_over_D's": 2.3}, "250 °C": {"prefactor_THz": 5.1, "log10_of_the_rate_per_second": {"r²SCAN": 9.2, "HSE06": 9.0, "DD-PBE0": 8.9, "HISS": 8.0}, "range_in_decades": 1.3, "H's_rate_over_D's": 2.1}, "400 °C": {"prefactor_THz": 3.5, "log10_of_the_rate_per_second": {"r²SCAN": 9.8, "HSE06": 9.6, "DD-PBE0": 9.6, "HISS": 8.8}, "range_in_decades": 1.0, "H's_rate_over_D's": 2.0}}, "notes": ["At the saddle, relaxing in HSE06 led to another structure, with a move of 0.7 Å, so that has no value.", "At the end, relaxing in HSE06 led to another structure, with a move of 0.8 Å, so that has no value."]}, {"hop": "from H₂ to one H on metal and a hydroxyl", "saddles_on_the_way": 1, "H_moves_Å": [1.45, 0.94], "film's_change": {"furthest_move": "Zn by 0.53 Å", "move_over_0.5_Å": "1 Zn"}, "saddle": {"its_unstable_mode_moves_most": "H", "hydrogen": [{"nearest_O_Å": 1.28, "next_O_Å": 2.6, "between_those_O_Å": 2.92, "nearest_O's_metals": "Ga at 1.97 Å (4 O), In at 2.25 Å (5 O), In at 2.25 Å (5 O)", "other_H_Å": 0.959, "Bader_charge_e": 0.38}, {"nearest_O_Å": 2.234, "its_metals": "Zn at 1.74 Å (4 O)", "other_H_Å": 0.959, "Bader_charge_e": -0.39}], "atoms_within_3.5_Å_of_the_moving_H_xyz": "H 0.00 0.00 0.00; H -0.22 -0.93 -0.04; O 0.17 1.26 0.18; Zn 1.14 -1.48 -0.98; Ga -1.10 1.96 -1.15; In -0.53 0.94 2.29; O -1.41 0.45 -2.14; In 1.92 1.76 -1.14; O 2.71 -1.07 0.01; O 1.64 0.11 -2.49; O -2.95 0.32 1.09; O -0.51 -1.16 2.96; O 0.94 -3.26 0.26; O 1.40 0.73 3.11", "imaginary_wavenumber_cm⁻¹": 663}, "end": {"hydrogen_is": "one H on metal and a hydroxyl", "hydrogen": [{"nearest_O_Å": 1.009, "next_O_Å": 2.55, "between_those_O_Å": 2.86, "nearest_O's_metals": "Ga at 2.04 Å (4 O), In at 2.30 Å (5 O), In at 2.35 Å (5 O)", "other_H_Å": 1.406, "Bader_charge_e": 0.55}, {"nearest_O_Å": 2.391, "its_metals": "Zn at 1.65 Å (3 O)", "other_H_Å": 1.406, "Bader_charge_e": -0.47}]}, "end_over_the_start_eV": {"r²SCAN": 0.23, "HSE06": 0.18, "DD-PBE0": 0.18, "HISS": 0.21}, "barrier_eV": {"r²SCAN": 0.38, "HSE06": 0.38, "DD-PBE0": 0.38, "HISS": 0.44}, "barrier's_range_across_methods": {"eV": 0.06, "percent_of_their_mean": 16}, "zero-point_change_eV": -0.02, "rates": {"100 °C": {"prefactor_THz": 3.7, "log10_of_the_rate_per_second": {"r²SCAN": 7.4, "HSE06": 7.4, "DD-PBE0": 7.4, "HISS": 6.6}, "range_in_decades": 0.9, "H's_rate_over_D's": 2.3}, "250 °C": {"prefactor_THz": 2.1, "log10_of_the_rate_per_second": {"r²SCAN": 8.6, "HSE06": 8.7, "DD-PBE0": 8.6, "HISS": 8.0}, "range_in_decades": 0.6, "H's_rate_over_D's": 2.1}, "400 °C": {"prefactor_THz": 1.4, "log10_of_the_rate_per_second": {"r²SCAN": 9.3, "HSE06": 9.3, "DD-PBE0": 9.3, "HISS": 8.8}, "range_in_decades": 0.5, "H's_rate_over_D's": 2.0}}, "notes": ["At the saddle, relaxing in HSE06 led to another structure, with a move of 0.6 Å, so that has no value.", "At the end, relaxing in HSE06 led to another structure, with a move of 0.6 Å, so that has no value."]}, {"hop": "H₂ moves to another place", "saddles_on_the_way": 1, "H_moves_Å": [3.74, 3.67], "film's_change": {"furthest_move": "O by 0.12 Å"}, "saddle": {"its_unstable_mode_moves_most": "H", "hydrogen": [{"nearest_O_Å": 2.325, "its_metals": "In at 2.42 Å (5 O)", "other_H_Å": 0.743, "Bader_charge_e": -0.01}, {"nearest_O_Å": 2.21, "other_H_Å": 0.743, "Bader_charge_e": 0.0}], "atoms_within_3.5_Å_of_the_moving_H_xyz": "H 0.00 0.00 0.00; H 0.32 0.47 -0.48; O -0.65 0.11 2.11; O -1.82 1.36 -0.61; O 0.37 -1.47 -2.09; In 2.15 -1.01 -1.05; O 2.54 0.38 0.48; In 1.38 0.56 2.20; O -2.30 -1.87 0.20; In -1.95 1.75 1.50; Zn -1.31 -2.40 -1.46; O 2.00 1.05 -2.21; In -1.46 -1.78 2.35; In -3.27 -0.17 -0.60", "imaginary_wavenumber_cm⁻¹": 212}, "end": {"hydrogen_is": "H₂", "hydrogen": [{"nearest_O_Å": 2.087, "other_H_Å": 0.753, "Bader_charge_e": 0.06}, {"nearest_O_Å": 2.39, "its_metals": "In at 2.41 Å (5 O)", "other_H_Å": 0.753, "Bader_charge_e": -0.1}]}, "end_over_the_start_eV": {"r²SCAN": 0.29, "HSE06": 0.3, "DD-PBE0": 0.29, "HISS": 0.32}, "barrier_eV": {"r²SCAN": 0.49, "HSE06": 0.47, "DD-PBE0": 0.47, "HISS": 0.47}, "barrier's_range_across_methods": {"eV": 0.02, "percent_of_their_mean": 5}, "zero-point_change_eV": 0.01, "rates": {"100 °C": {"prefactor_THz": 1.7, "log10_of_the_rate_per_second": {"r²SCAN": 5.6, "HSE06": 5.8, "DD-PBE0": 5.8, "HISS": 5.9}, "range_in_decades": 0.3, "H's_rate_over_D's": 1.2}, "250 °C": {"prefactor_THz": 1.9, "log10_of_the_rate_per_second": {"r²SCAN": 7.5, "HSE06": 7.7, "DD-PBE0": 7.7, "HISS": 7.8}, "range_in_decades": 0.2, "H's_rate_over_D's": 1.2}, "400 °C": {"prefactor_THz": 2.0, "log10_of_the_rate_per_second": {"r²SCAN": 8.6, "HSE06": 8.8, "DD-PBE0": 8.8, "HISS": 8.8}, "range_in_decades": 0.2, "H's_rate_over_D's": 1.3}}, "notes": ["At the end, relaxing in HSE06 led to another structure, with a move of 0.5 Å, so that has no value."]}], "notes": ["At the start, relaxing in HSE06 led to another structure, with a move of 0.6 Å, so that has no value."]}], "note_on_the_runs": "A run of rough relaxations has up to four, with the time of all and the steps of the longest.", "run_times": ["rough r²SCAN relaxations of a search, in our DFT code, 9 runs (179 atoms): 102 to 536 s each on 8 vCPUs (AMD EPYC).", "rough r²SCAN bands, with their saddles and descents, in our DFT code, 31 runs (179 atoms): 181 to 2,174 s each on 8 vCPUs (AMD EPYC, Intel Xeon).", "r²SCAN saddle search and single point, in our DFT code, 3 runs (179 atoms): 303 to 625 s each on 8 vCPUs (AMD EPYC, Intel Xeon).", "single points in HSE06, DD-PBE0, HISS, with the search for lower states, in our DFT code, 6 runs (179 atoms): 42 to 45 s each on one H100.", "HSE06 saddle search and single point, in our DFT code, 3 runs (179 atoms): 39 to 100 s each on one H100.", "r²SCAN relaxation and single point, in our DFT code, 3 runs (179 atoms): 218 to 523 s each on 8 vCPUs (AMD EPYC, Intel Xeon).", "HSE06 relaxation and single point, in our DFT code, 3 runs (179 atoms): 29 to 32 s each on one H100.", "the whole cell's rough r²SCAN force constants, by finite differences, in our DFT code, 4 runs (179 atoms): 236 to 254 s each on one H100."]}